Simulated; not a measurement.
{"property": "migration barrier, by several methods", "host": "AlAs", "host_structure": "zinc-blende", "defect": "interstitial Au", "charge": -1, "unpaired_electrons": 0, "definition": "The highest point of the lowest path that was found on which the guest can travel without end in at least one direction, counted from the defect's lowest form (a form is a relaxed local minimum), at a fixed charge and spin. As for diffusion in equilibrium, the path needn't pass through that form, though a guest that starts there has to get out of it first. The guest may take a host atom's site while that atom stays beside it (within 3.3 Å for the lowest form, unless the path has a lower one, and about 4.7 Å on the way, or 0.3 Å more in the larger cell). It leaves out the energy to form the defect, and any trapping at others. That path is r²SCAN's, for travel in all three dimensions. A rough first look in r²SCAN tried the charges +3, +1, 0 and −1, and set aside +3, for which it had no lowest form that held its carriers. This one was taken as the lowest of the rest over part of the gap. It needn't be the stable one at a given Fermi level.", "in_every_method": "The structures are r²SCAN's, in fixed supercells on the host's r²SCAN lattice, and the other methods' values are at those. A method shares the doubts of those that it builds on. There is no zero-point, thermal or spin–orbit term, and the two functionals have no added dispersion term. The values are for supercells with no spin polarisation, and a state with opposite moments on two parts of the defect can be lower. A charged cell has a uniform background, and no correction, which would nearly cancel in a barrier.", "check_against_measurements": "The measured barriers were of guests and vacancies, mostly in silicon, all under 2.1 eV, and none of a halogen. RPA+ and CCSD(T) came no nearer than r²SCAN. The search can miss a lower form or path, which no later method would mend, and a measured barrier can include trapping or be along a harder direction.", "methods": [{"method": "r²SCAN", "program": "dft", "how": "Plane-wave PAW DFT, on the host's r²SCAN lattice, with the supercell fixed and all atoms free. Forms were relaxed from many starts and joined by climbing-image elastic bands, in r²SCAN at 420 eV, in 64 sites with 2×2×2 k-points. The search then went on from its low forms and hops in 216 sites with one mean-value k-point. In all it took 90 relaxations and 48 bands in r²SCAN. r²SCAN's barrier is from single points on the deciding structures, at 520 eV with 2×2×2 k-points. Those runs were made earlier, and aren't among the times below.", "known_error": "It missed 20 measured barriers in covalent semiconductors by 0.11 eV on average (at worst 0.75 too low).", "barrier_eV": 0.79}, {"method": "HSE06", "program": "dft", "how": "r²SCAN's value, plus the change from r²SCAN to HSE06 in self-consistent single points, in 64 sites at 520 eV with 2×2×2 k-points.", "known_error": "It missed 20 measured barriers in covalent semiconductors by 0.14 eV on average (at worst 0.76 too low).", "barrier_eV": 0.78}, {"method": "RPA+ on r²SCAN's orbitals", "program": "dft", "how": "r²SCAN's value, plus the change from r²SCAN to exact exchange with random-phase correlation and a local short-range correction, evaluated once on r²SCAN's orbitals. That is for the whole cell of 64 sites at 500 eV, without the cores' correlation, at the one k-point (½, ½, 0).", "known_error": "It missed 19 measured barriers in covalent semiconductors by 0.11 eV on average (at worst 0.78 too low). Another k-point moved its change by up to 0.24 eV in a test with a small gap, and by 0.03 or less in four others.", "barrier_eV": 0.76, "each_run_with_its_scf": ["16.9 minutes on 32 vCPUs, with 19 GiB", "16.4 minutes on 32 vCPUs, with 19 GiB"]}, {"method": "RPA+ on HSE06's orbitals", "program": "dft", "how": "HSE06's value, plus the change from HSE06 to exact exchange with random-phase correlation and a local short-range correction, evaluated once on HSE06's orbitals. That is for the whole cell of 64 sites at 500 eV, without the cores' correlation, at the one k-point (½, ½, 0).", "known_error": "It missed 20 measured barriers in covalent semiconductors by 0.11 eV on average (at worst 0.77 too low). Other k-points moved its change by up to 0.05 eV in five hops in Si and Ge.", "barrier_eV": 0.75, "each_run_with_its_scf": ["20.0 minutes on 32 vCPUs, with 26 GiB", "22.2 minutes on 32 vCPUs, with 26 GiB"]}, {"method": "CCSD(T) embedded in RPA+", "program": "dft", "how": "The value in RPA+ on HSE06's orbitals, plus the change when coupled cluster with singles, doubles and perturbative triples replaces it for 74 electrons on and around 1 Au, 4 Al and 3 As, in the same cell and at the same k-point. It keeps about 8 to 11 virtual natural orbitals for each occupied one, with an MP2 correction for more. The rest of the crystal stays in RPA+.", "known_error": "It missed 20 measured barriers in covalent semiconductors by 0.11 eV on average (at worst 0.73 too low). A larger region or more virtual orbitals moved it by up to 0.03 eV in five simple closed-shell hops.", "doubts": ["Some of these results are doubtful; see the notes after them."], "barrier_eV": 0.65, "each_run_with_its_scf_and_rpa": ["125.6 minutes on 60 vCPUs, with 53 GiB", "61.2 minutes on 60 vCPUs, with 52 GiB"], "notes_on_the_results": {"doubts": ["The region's orbitals weren't clearly set apart from the rest in both structures, so the two regions may not be alike."]}}], "warnings_in_those_runs": {"correlation_precision": "With these settings, the correlated method runs partly below double precision."}, "structures": {"about": "r²SCAN's places in the smaller cell, in Å, of the atoms near the change, at the minimum and then at the saddle, where like atoms are paired by nearness. The saddle needn't lie beside the minimum, so the arrows needn't show a single hop, and an atom's periodic image may be nearer to the guest than the place that is shown. A star marks CCSD(T)'s region.", "unit_cell_ang": [[5.678, 0.0, 0.0], [0.0, 5.678, 0.0], [0.0, 0.0, 5.678]], "supercell_ang": [[0.0, -11.356, 0.0], [-11.356, 0.0, 0.0], [0.0, 0.0, -11.356]], "atoms": ["Au* 0.00 0.00 0.00 → 1.00 -0.96 -1.00", "Al* 1.42 -1.38 1.48 → 1.40 -1.37 1.41", "Al* 1.39 1.51 -1.40 → 1.40 1.44 -1.40", "Al* -1.49 -1.38 -1.42 → -1.41 -1.36 -1.40", "Al* -1.43 1.48 1.43 → -1.44 1.47 1.43", "As* -0.04 -2.91 0.03 → -0.21 -3.05 0.20", "As* -0.04 0.07 -2.95 → -0.21 0.24 -3.08", "As* 2.94 0.07 0.04 → 3.08 0.24 0.20", "As -0.02 0.06 3.00 → -0.02 0.05 2.85", "As -3.01 0.06 0.02 → -2.86 0.05 0.01", "As 2.80 -2.76 -2.81 → 2.73 -2.70 -2.74", "As -0.03 3.05 0.02 → -0.02 2.89 0.01", "Al 4.26 -1.36 -1.40 → 4.25 -1.28 -1.32", "Al 1.39 -4.23 -1.41 → 1.31 -4.22 -1.32", "Al 1.39 -1.36 -4.27 → 1.31 -1.28 -4.26"]}, "run_times": ["r²SCAN single point, in the DFT code, 2 runs (65 atoms): 27 to 29 s each on 16 vCPUs (AMD EPYC).", "HSE06 single point, in the DFT code, 2 runs (65 atoms): 123 to 133 s each on 16 vCPUs (AMD EPYC).", "RPA+ single point on r²SCAN's orbitals, in the DFT code, 2 runs (65 atoms): 983 to 1,016 s each on 32 vCPUs (AMD EPYC).", "RPA+ single point on HSE06's orbitals, in the DFT code, 2 runs (65 atoms): 1,201 to 1,335 s each on 32 vCPUs (AMD EPYC).", "CCSD(T) within RPA+ single point on HSE06's orbitals, in the DFT code, with no result, 2 runs (65 atoms): 1,951 to 2,155 s each on 32 vCPUs (AMD EPYC).", "CCSD(T) within RPA+ single point on HSE06's orbitals, in the DFT code, 2 runs (65 atoms): 3,672 to 7,538 s each on 60 vCPUs (AMD EPYC, Intel Xeon)."]}